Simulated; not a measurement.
{"property": "nucleation of a metal on a surface: a small cluster, flat against heaped", "metal": "Nb", "atoms": 4, "substrate": "Cu(100)", "series": ["Nb clusters on Cu(100), by the number of atoms", "Clusters of 4 atoms on Cu(100), by the metal", "Clusters of 4 Nb atoms, by the substrate"], "slab": "The slab was cut from the bulk crystal, and its lowest 32 atoms are held. Its cell has 80 atoms.", "method": "Plane-wave PAW DFT, with a dipole correction, a 3×3 k-mesh and 0.15 eV of Gaussian smearing, from which the energies are extrapolated to none. r²SCAN+rVV10 (cutoff 450 eV) chose the structures. RPBE (420 eV) and PBEsol (420 eV) relaxed those again wherever they give a value, with no wider search. Each of these has its own lattice constant. In the DFT code each final energy had a search for lower electronic states with collinear spins, which doesn't try every magnetic order. There is no spin–orbit, zero-point or thermal term, and no vibrations were calculated. The free atom is in each method's lowest state, which needn't be the real atom's.", "search": "The learned potentials PET-MAD-S v1.6.0 and PET-OMat-S v1.0.0 (with D3) relaxed 200 random, grown and altered starts, and any that split or came within 4.3 Å of its periodic image was dropped. r²SCAN+rVV10 at 450 eV on a 2×2 k-mesh shifted off Γ began to relax 4 of their low structures, and went on with 2, of which 2 had the full settings. A potential also chose some of the relaxations' steps, but every structure here ends on DFT's own forces (at most 0.06 eV/Å, or 0.08 in the other relaxed methods).", "definitions": "A cluster is heaped if an atom sits on top of others, or stands over 1.2 Å above one and clearly further from the slab, so an upright one counts. Any other is called flat, and can be tilted, puckered or even three-dimensional. Either may be a saddle. One under which a bond of the slab has parted counts apart, as reacted. Reactions, alloying and defects weren't searched for. But for their difference, the energies are of the lower of flat and heaped, and a positive binding is a gain.", "known_errors": "This method missed our own marks against measurements. In r²SCAN+rVV10, dimers' binding on metals had a median error of 47% (0.09 eV; always guessing the measured median gives 34%), too strong in 6 of 14, with the right sign in 10 of 11 changes over 0.1 eV. Lone atoms' binding, nearly all on metals, had a median error of 26% (0.53 eV; always guessing the measured median gives 15%), too strong in 21 of 26, with the right sign in 48 of 62 changes over 0.1 eV. Whether the flat cluster of six is the lower gave the observed wetting in 50 of 59 pairs, and wrongly said 'wets' in 9 and 'does not wet' in 0, while guessing that metals alone are wetted gets 50. No nitride, silica or passivated face was among these. A search of twice the effort from another seed, on 25 random pairs of this sort, ended over 0.1 eV lower for 8 of 129 structures and as much higher for 1 (by at most 1.2 eV, or 11% of that one's binding against free atoms). It found 6 forms that the first hadn't, and missed 3. With a denser mesh (and a metal one layer thicker) or a wider sheet, the binding per atom of 12 clusters of four against free atoms moved by at most 0.09 eV (2%). Heaped less flat moved by at most 0.11 eV (10% of its mean size), but for one case whose new search missed the lowest heap, by 2.0 eV.", "doubts": ["Some of these results are doubtful; see the notes after them."], "energies_eV": {"heaped less flat, for the whole cluster (positive if flat is lower)": {"r²SCAN+rVV10": 1.83, "RPBE": 1.49, "PBEsol": 1.85}, "binding per atom, against lone adatoms": {"r²SCAN+rVV10": 1.72, "RPBE": 1.86, "PBEsol": 1.97}, "binding of the last atom, against a lone adatom": {"r²SCAN+rVV10": 2.72, "RPBE": 2.83, "PBEsol": 3.04}, "energy per atom over the bulk metal": {"r²SCAN+rVV10": 1.32, "RPBE": 1.31, "PBEsol": 1.33}, "binding per atom, against free atoms": {"r²SCAN+rVV10": 5.44, "RPBE": 5.08, "PBEsol": 6.37}, "binding against two clusters, of 2 and 2 atoms": {"r²SCAN+rVV10": 2.29, "RPBE": 2.28, "PBEsol": 2.43}}, "agreement_on_the_sign": {"heaped less flat, for the whole cluster (positive if flat is lower)": "all 3 methods agree", "binding per atom, against lone adatoms": "all 3 methods agree"}, "structures_in_r²SCAN+rVV10": {"surface_cell_ang": [[10.07, 0.0], [0.0, 10.07]], "flat": {"shape": "planar", "raised_atoms": 0, "distances_between_neighbours_ang": [2.41, 2.41, 2.43, 2.43, 2.77], "each_atom's_nearest_in_the_slab_ang": ["Cu 2.62, Cu 2.78, Cu 2.78, Cu 3.00", "Cu 2.58, Cu 2.62, Cu 2.63, Cu 2.83", "Cu 2.62, Cu 2.78, Cu 2.78, Cu 3.00", "Cu 2.58, Cu 2.62, Cu 2.63, Cu 2.83"], "heights_over_the_clean_slab's_highest_atom_but_H_ang": [2.13, 1.93, 2.13, 1.93], "largest_move_of_a_slab_atom_but_H_ang": 0.09, "bader_charge_e": 1.41, "atoms'_Hirshfeld_moments_muB": [0.0, 0.0, 0.0, 0.0], "moment_of_the_cell_muB": 0.0, "work_function_eV": 3.57, "binding_within_the_cluster_lifted_off_and_frozen_eV": 11.41, "binding_of_that_frozen_cluster_to_the_slab_eV": 10.35, "distance_to_its_periodic_image_ang": 7.7, "atoms_from_its_middle_ang": ["Nb 0.98 0.98 0.10", "Nb 1.41 -1.38 -0.10", "Nb -0.98 -0.98 0.10", "Nb -1.41 1.38 -0.10"], "nearest_slab_atoms_ang": ["Cu -2.57 2.57 -2.08", "Cu 2.57 -2.57 -2.08", "Cu -2.57 -0.02 -1.98", "Cu 2.57 0.02 -1.98", "Cu 0.00 0.00 -2.13", "Cu 0.02 2.57 -1.97", "Cu -0.02 -2.57 -1.97", "Cu 2.51 2.51 -1.98", "Cu -2.51 -2.51 -1.98"]}, "heaped": {"shape": "three-dimensional", "raised_atoms": 1, "distances_between_neighbours_ang": [2.43, 2.43, 2.56, 2.62, 2.63, 3.27], "each_atom's_nearest_in_the_slab_ang": ["Cu 2.61, Cu 2.66, Cu 2.66, Cu 2.83", "Cu 2.56, Cu 2.63, Cu 2.69, Cu 2.73", "Cu 2.56, Cu 2.63, Cu 2.69, Cu 2.73", "Cu 3.76"], "heights_over_the_clean_slab's_highest_atom_but_H_ang": [1.97, 1.95, 1.95, 3.74], "largest_move_of_a_slab_atom_but_H_ang": 0.13, "bader_charge_e": 1.39, "atoms'_Hirshfeld_moments_muB": [0.0, 0.0, 0.0, 0.0], "moment_of_the_cell_muB": 0.0, "work_function_eV": 3.62, "binding_within_the_cluster_lifted_off_and_frozen_eV": 11.2, "binding_of_that_frozen_cluster_to_the_slab_eV": 8.73, "distance_to_its_periodic_image_ang": 7.5, "atoms_from_its_middle_ang": ["Nb -1.05 -1.05 -0.43", "Nb -0.76 1.55 -0.45", "Nb 1.56 -0.75 -0.45", "Nb 0.25 0.25 1.34"], "nearest_slab_atoms_ang": ["Cu 0.36 0.37 -2.42", "Cu -2.22 -2.22 -2.45", "Cu 2.88 0.39 -2.41", "Cu 0.39 2.88 -2.41", "Cu 0.36 -2.28 -2.32", "Cu -2.28 0.36 -2.32", "Cu 2.87 -2.16 -2.39", "Cu -2.15 2.87 -2.39"]}}, "lone_adatom": {"binding_against_the_free_atom_eV": {"r²SCAN+rVV10": 3.72, "RPBE": 3.22, "PBEsol": 4.4}, "in_r²SCAN+rVV10": {"each_atom's_nearest_in_the_slab_ang": ["Cu 2.52, Cu 2.52, Cu 2.52, Cu 2.52"], "heights_over_the_clean_slab's_highest_atom_but_H_ang": [1.75], "largest_move_of_a_slab_atom_but_H_ang": 0.06, "bader_charge_e": 0.66, "atoms'_Hirshfeld_moments_muB": [2.4], "moment_of_the_cell_muB": 3.0, "work_function_eV": 3.89}}, "free_atom's_unpaired_electrons": {"r²SCAN+rVV10": 5.0, "RPBE": 5.0, "PBEsol": 5.0}, "bulk_metal_cohesive_energy_eV": {"r²SCAN+rVV10": 6.76, "RPBE": 6.39, "PBEsol": 7.7}, "clean_slab_in_r²SCAN+rVV10": {"work_function_eV": 4.6}, "other_runs": "Those of the lone adatom, the clean slab and the other references are in this pair's record of two atoms, and each smaller cluster's in its own.", "notes_on_the_results": {"doubts": ["The program questioned the state or energy of the free atom in PBEsol (fractionally_occupied_shell)."]}, "run_times": ["search for a cluster's structures on the learned potential PET-MAD-S v1.6.0 (84 atoms): 375 s on 8 vCPUs (AMD EPYC).", "search for a cluster's structures on the learned potential PET-OMat-S v1.0.0 (84 atoms): 274 s on 8 vCPUs (AMD EPYC).", "r²SCAN+rVV10 points of a first look at a cluster (first steps chosen on PET-MAD-S v1.6.0, corrected to them), in the DFT code, 2 runs (84 atoms): 19 to 22 s each on one H100.", "r²SCAN+rVV10 points of a first look at a cluster (first steps chosen on PET-OMat-S v1.0.0, corrected to them), in the DFT code, 2 runs (84 atoms): 16 to 19 s each on one H100.", "r²SCAN+rVV10 points that relax a cluster (first steps chosen on PET-MAD-S v1.6.0, corrected to them), in the DFT code (84 atoms): 40 s on one H100.", "r²SCAN+rVV10 points that relax a cluster (first steps chosen on PET-OMat-S v1.0.0, corrected to them), in the DFT code (84 atoms): 34 s on one H100.", "r²SCAN+rVV10 points that relax a cluster, with the search for lower states (first steps chosen on PET-MAD-S v1.6.0, corrected to them), in the DFT code (84 atoms): 56 s on one H100.", "r²SCAN+rVV10 points that relax a cluster, with the search for lower states (first steps chosen on PET-OMat-S v1.0.0, corrected to them), in the DFT code (84 atoms): 63 s on one H100.", "RPBE points that relax a cluster, with the search for lower states (first steps chosen on PET-MAD-S v1.6.0, corrected to them), in the DFT code (84 atoms): 37 s on one H100.", "PBEsol points that relax a cluster, with the search for lower states (first steps chosen on PET-MAD-S v1.6.0, corrected to them), in the DFT code (84 atoms): 31 s on one H100.", "r²SCAN+rVV10 single points of a cluster lifted off its slab, with the search for lower states, in the DFT code, 2 runs (4 atoms): 14 to 17 s each on one H100.", "RPBE points that relax a cluster, with the search for lower states (first steps chosen on PET-OMat-S v1.0.0, corrected to them), in the DFT code (84 atoms): 42 s on one H100.", "PBEsol points that relax a cluster, with the search for lower states (first steps chosen on PET-OMat-S v1.0.0, corrected to them), in the DFT code (84 atoms): 29 s on one H100."]}